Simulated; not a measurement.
{"material": "F-43m ScPdSb(110) on R-3m CdCN₂(01-12)", "family": "junctions of semiconductors and insulators", "design": {"substrate": "CdCN2", "film": "ScPdSb", "fit": 1}, "method": "One abrupt interface between two stoichiometric slabs in vacuum, at 0 K, with the film strained to the substrate. Indices are on the axes of each space group's standard setting. Each crystal was relaxed beforehand in r²SCAN+rVV10 in VASP. The learned potential PET-MAD ranked its faces and endings, and with D3 chose the arrangement, and but for magnetic metals and some other magnets set the film's thinning and inner displacements and each slab's far face, which DFT holds as they are. r²SCAN+rVV10 in our DFT code (PAW, 480 eV, dipole correction) relaxed up to 6 Å on each side of the interface, and the same atoms of each slab alone, for up to three pairs of endings. The values are those of the pair with the highest work of separation less the cost of its two cuts, which is the potential's less what the bare slabs gain in DFT. Band edges are those of the unstrained bulk crystals in HSE06, plus any spin–orbit shift from r²SCAN in VASP, lined up by the atoms' potentials in each slab's middle, and followed to the interface along any field there.", "check_against_measurements": {"summary": "The valence offsets were compared with published measurements on 103 pairs, whatever face was measured, and the conduction offsets on 40, many of them derived from measured gaps. They were 0.91 and 0.93 eV off (root mean square). Half of the valence offsets were within 0.38 eV, but 19 missed by over 1 eV, and the worst by 3.9 eV. Sorted afterwards, those with a face that is said to be made neutral by a partly filled plane, or with a warning of a field, did no better than predicting no change, and those with a gap of over 6 eV were about 1.2 eV off. The work and the dipole are unchecked. About a fifth of the library was added after this comparison: most of its magnets, ordered alloys and semimetals, every crystal of over 24 atoms, and those with Pr, Nd or a noble gas.", "properties": {"valence offset": {"bar": "missed, with a mean error in a change of 0.92 eV, against a bar of 0.35 and 1.76 for predicting no change", "least_change_taken_as_resolved": "0.95 eV"}, "conduction offset": {"bar": "missed, with a mean error in a change of 0.70 eV, against a bar of 0.35 and 1.42 for predicting no change", "least_change_taken_as_resolved": "0.95 eV"}}}, "known_limit": "Our DFT code often warns that a k-mesh, which is shifted off Γ, lacks the crystal's symmetry. For 107 bulk crystals with that warning, the HSE06 gaps were within 0.1 eV of VASP's. Its effect on the slabs is untested.", "warnings": ["Nothing tests how far the two crystals would react in time, or whether this interface could be grown. Other faces, endings or oxygen contents can give very different values."], "caution": "Some of these results are doubtful; see the notes after them.", "substrate": {"formula": "CdCN2", "space_group": "R-3m", "lattice_lengths_A": [3.533, 3.533, 14.586], "face": "(01-12)", "cells_in_the_ending": 1, "outer_planes_before_relaxing": "N, CdC at 0.5 Å, N at 1.0 Å, N at 2.8 Å", "on_the_relaxed_bare_face": "each element's outermost atom lies at a depth of 0.0 Å for N, 0.3 Å for C and 0.4 Å for Cd", "hse06_gap_eV": 3.6, "r2scan_rvv10_gap_without_spin_orbit_coupling_eV": 2.73, "spin_orbit_coupling_included": true, "bare_ionisation_energy_eV": 5.7, "bare_electron_affinity_eV": 2.11}, "film": {"formula": "ScPdSb", "space_group": "F-43m", "lattice_lengths_A": [6.328, 6.328, 6.328], "face": "(110)", "cells_in_the_ending": 1, "outer_planes_before_relaxing": "ScPdSb, ScPdSb at 2.2 Å", "on_the_relaxed_bare_face": "each element's outermost atom lies at a depth of 0.0 Å for Sb, 0.3 Å for Sc and 0.3 Å for Pd", "note": "The lattice lengths are the unstrained crystal's, and the bare levels the strained film's.", "hse06_gap_eV": 0.4, "r2scan_rvv10_gap_without_spin_orbit_coupling_eV": 0.33, "spin_orbit_coupling_included": true, "bare_ionisation_energy_eV": 3.98, "bare_electron_affinity_eV": 3.58}, "fit": "2 cells of ScPdSb(110) on 3 of CdCN₂(01-12), with [001] along [20-2-1], in 55.9 Å² and 144 atoms; the film is strained by +2.1% and −3.3% in the plane and +0.6% along its normal", "values": {"valence_offset_eV": 2.06, "conduction_offset_eV": -1.13, "work_of_separation_J_per_m2": 1.24, "shortest_distance_across_A": 2.12, "interface_dipole_eV": 0.34, "alignment": "straddling (type I), with the lower conduction edge in ScPdSb and the higher valence edge in ScPdSb"}, "standard_errors": {}, "definitions": {"valence_offset_eV": "The film's valence edge less the substrate's.", "conduction_offset_eV": "The film's conduction edge less the substrate's.", "work_of_separation_J_per_m2": "The energy to part the interface into two relaxed slabs, with the film still strained.", "shortest_distance_across_A": "The shortest distance between an atom of the substrate and one of the film.", "interface_dipole_eV": "How far joining raises the film's levels against the substrate's, from where a common vacuum level puts them."}, "search": ["the learned potential PET-MAD, with D3's dispersion, relaxed 32 placings, and has a work of separation of 1.22 J/m² for this one", "CdCN₂ ends, before relaxing and in one cell of its face, in N, CdC at 0.5 Å, N at 1.0 Å, N at 2.8 Å", "ScPdSb ends, before relaxing and in one cell of its face, in ScPdSb, ScPdSb at 2.2 Å"], "other_endings": [], "bonding": "shortest distance across 2.12 Å (Sc–N, the film's atom first); contacts within 1.17 times their covalent radii and 0.7 Å of both atoms' shortest: Sc–N 3.6 per nm² at 2.12–2.14 Å, Sb–Cd 3.6 per nm² at 2.95–2.99 Å, Pd–Cd 3.6 per nm² at 2.99–3.26 Å", "structure": {"cell_A": [[3.533, 5.273, 0.0], [-7.066, 5.273, 0.0], [0.0, 0.0, 53.76]], "symbols": "N Cd C N N Cd C N N Cd C N N Cd C N N Cd C N N Cd C N N Cd C N N Cd C N N Cd C N N Cd C N N Cd C N N Cd C N N Cd C N N Cd C N N Cd C N N Cd C N N Cd C N N Cd C N N Cd C N N Cd C N N Cd C N Sc Pd Sb Sc Pd Sb Sc Pd Sb Sc Pd Sb Sc Pd Sb Sc Pd Sb Sc Pd Sb Sc Pd Sb Sc Pd Sb Sc Pd Sb Sc Pd Sb Sc Pd Sb Sc Pd Sb Sc Pd Sb Sc Pd Sb Sc Pd Sb Sc Pd Sb Sc Pd Sb Sc Pd Sb Sc Pd Sb", "substrate_atoms": 84, "positions_from_the_learned_potential_A": [[-1.76, 7.15, 6.7], [-3.53, 8.54, 7.1], [-1.76, 5.98, 7.01], [-5.3, 4.78, 7.35], [-3.53, 3.13, 9.45], [-5.3, 4.62, 9.78], [-3.53, 7.25, 9.86], [-3.53, 6.09, 10.26], [-5.3, 4.31, 12.15], [-3.53, 5.81, 12.62], [-1.77, 8.45, 12.62], [-1.77, 7.31, 13.1], [-0.0, 5.49, 14.97], [-1.77, 6.99, 15.44], [-3.53, 9.63, 15.44], [-3.53, 8.5, 15.92], [-1.77, 6.68, 17.79], [-3.53, 8.18, 18.26], [-1.77, 5.54, 18.26], [-5.3, 4.41, 18.74], [0.0, 7.88, 20.66], [-5.3, 4.16, 21.05], [-3.49, 6.72, 21.14], [-3.46, 5.57, 21.6], [-5.33, 4.1, 23.42], [-3.56, 5.39, 23.97], [-1.91, 8.16, 23.71], [-1.98, 6.98, 23.94], [-5.3, 7.15, 6.7], [0.0, 3.27, 7.1], [-5.3, 5.98, 7.01], [1.77, 4.78, 7.35], [-3.53, 8.4, 9.45], [1.77, 4.62, 9.78], [-0.0, 1.98, 9.86], [0.0, 0.82, 10.26], [1.77, 4.31, 12.15], [0.0, 0.54, 12.62], [1.77, 3.17, 12.62], [-5.3, 7.31, 13.1], [-3.53, 5.49, 14.97], [-5.3, 6.99, 15.44], [-0.0, 4.36, 15.44], [0.0, 3.22, 15.92], [-5.3, 6.68, 17.79], [-0.0, 2.91, 18.26], [-5.3, 5.54, 18.26], [1.77, 4.41, 18.74], [-3.53, 7.85, 20.68], [1.76, 4.14, 21.08], [-0.01, 1.51, 21.06], [0.0, 0.36, 21.48], [1.7, 3.99, 23.46], [-0.05, 0.24, 23.93], [1.72, 2.92, 24.03], [-5.34, 7.09, 24.6], [-1.76, 1.88, 6.7], [-3.53, 3.27, 7.1], [1.77, 5.98, 7.01], [-1.76, 4.78, 7.35], [-0.0, 3.13, 9.45], [-1.77, 4.62, 9.78], [-0.0, 7.25, 9.86], [0.0, 6.09, 10.26], [-1.77, 4.31, 12.15], [-0.0, 5.81, 12.62], [-1.77, 3.17, 12.62], [-1.77, 2.04, 13.1], [-0.0, 0.22, 14.97], [-1.77, 1.72, 15.44], [-3.53, 4.36, 15.44], [-3.53, 3.22, 15.92], [-1.77, 1.4, 17.79], [-3.53, 2.91, 18.26], [1.77, 5.54, 18.26], [-1.77, 4.41, 18.74], [-0.01, 2.67, 20.64], [-1.77, 4.12, 21.0], [-0.04, 6.74, 21.11], [-0.08, 5.6, 21.58], [-1.54, 4.12, 24.54], [0.04, 5.8, 23.92], [-1.56, 2.99, 24.01], [-1.61, 1.91, 23.48], [2.09, 5.53, 46.78], [-4.13, 8.15, 46.79], [0.22, 2.87, 47.06], [-4.91, 6.85, 44.68], [-0.52, 1.59, 44.63], [-3.21, 9.52, 44.66], [2.15, 5.55, 42.41], [-4.05, 8.19, 42.41], [0.33, 2.92, 42.41], [-4.92, 6.87, 40.16], [-0.52, 1.6, 40.16], [-3.21, 9.51, 40.16], [2.15, 5.55, 37.91], [-4.05, 8.19, 37.91], [0.33, 2.92, 37.91], [-4.92, 6.87, 35.66], [-0.52, 1.6, 35.66], [-3.21, 9.51, 35.66], [2.15, 5.55, 33.41], [-4.05, 8.19, 33.41], [0.33, 2.92, 33.41], [-4.91, 6.87, 31.17], [-0.51, 1.61, 31.16], [-3.2, 9.52, 31.19], [2.15, 5.54, 28.94], [-4.05, 8.19, 28.97], [0.34, 2.95, 28.92], [-4.93, 6.85, 26.65], [-0.56, 1.51, 26.86], [-3.22, 9.47, 26.68], [-1.44, 8.17, 46.78], [-0.6, 5.51, 46.79], [-3.32, 5.51, 47.06], [-1.38, 4.21, 44.68], [-4.05, 4.23, 44.63], [0.32, 6.89, 44.66], [-1.38, 8.19, 42.41], [-0.52, 5.55, 42.41], [-3.21, 5.56, 42.41], [-1.38, 4.23, 40.16], [-4.05, 4.24, 40.16], [0.33, 6.88, 40.16], [-1.38, 8.19, 37.91], [-0.52, 5.55, 37.91], [-3.21, 5.56, 37.91], [-1.38, 4.23, 35.66], [-4.05, 4.24, 35.66], [0.33, 6.88, 35.66], [-1.38, 8.19, 33.41], [-0.52, 5.55, 33.41], [-3.21, 5.56, 33.41], [-1.38, 4.23, 31.17], [-4.05, 4.24, 31.17], [0.33, 6.88, 31.18], [-1.38, 8.19, 28.93], [-0.51, 5.56, 28.95], [-3.18, 5.59, 28.94], [-1.42, 4.22, 26.64], [-4.06, 4.24, 26.82], [0.29, 6.86, 26.68]], "relaxed_positions_A": [[-1.76, 7.15, 6.7], [-3.53, 8.54, 7.1], [-1.76, 5.98, 7.01], [-5.3, 4.78, 7.35], [-3.53, 3.13, 9.45], [-5.3, 4.62, 9.78], [-3.53, 7.25, 9.86], [-3.53, 6.09, 10.26], [-5.3, 4.31, 12.15], [-3.53, 5.81, 12.62], [-1.77, 8.45, 12.62], [-1.77, 7.31, 13.1], [0.0, 5.49, 14.97], [-1.77, 6.99, 15.44], [-3.53, 9.63, 15.44], [-3.53, 8.5, 15.92], [-1.77, 6.68, 17.79], [-3.53, 8.18, 18.26], [-1.77, 5.54, 18.26], [-5.3, 4.41, 18.74], [0.02, 7.87, 20.63], [-5.28, 4.15, 21.07], [-3.47, 6.7, 21.09], [-3.45, 5.57, 21.56], [-5.26, 4.09, 23.41], [-3.54, 5.42, 24.04], [-1.84, 8.14, 23.64], [-1.94, 6.96, 23.82], [-5.3, 7.15, 6.7], [0.0, 3.27, 7.1], [-5.3, 5.98, 7.01], [1.77, 4.78, 7.35], [-3.53, 8.4, 9.45], [1.77, 4.62, 9.78], [-0.0, 1.98, 9.86], [0.0, 0.82, 10.26], [1.77, 4.31, 12.15], [0.0, 0.54, 12.62], [1.77, 3.17, 12.62], [-5.3, 7.31, 13.1], [-3.53, 5.49, 14.97], [-5.3, 6.99, 15.44], [0.0, 4.36, 15.44], [0.0, 3.22, 15.92], [-5.3, 6.68, 17.79], [0.0, 2.91, 18.26], [-5.3, 5.54, 18.26], [1.77, 4.41, 18.74], [-3.51, 7.84, 20.64], [1.78, 4.12, 21.08], [0.0, 1.48, 21.03], [0.02, 0.34, 21.45], [1.68, 3.94, 23.39], [-0.03, 0.15, 23.95], [1.69, 2.87, 23.95], [-5.37, 7.05, 24.54], [-1.76, 1.88, 6.7], [-3.53, 3.27, 7.1], [1.77, 5.98, 7.01], [-1.76, 4.78, 7.35], [-0.0, 3.13, 9.45], [-1.77, 4.62, 9.78], [-0.0, 7.25, 9.86], [0.0, 6.09, 10.26], [-1.77, 4.31, 12.15], [0.0, 5.81, 12.62], [-1.77, 3.17, 12.62], [-1.77, 2.04, 13.1], [0.0, 0.22, 14.97], [-1.77, 1.72, 15.44], [-3.53, 4.36, 15.44], [-3.53, 3.22, 15.92], [-1.77, 1.4, 17.79], [-3.53, 2.91, 18.26], [1.77, 5.54, 18.26], [-1.77, 4.41, 18.74], [-0.02, 2.65, 20.62], [-1.76, 4.1, 21.03], [-0.03, 6.73, 21.08], [-0.06, 5.59, 21.54], [-1.53, 4.07, 24.44], [0.06, 5.74, 23.93], [-1.54, 2.91, 23.97], [-1.58, 1.8, 23.5], [1.95, 5.52, 46.74], [-4.27, 8.15, 46.75], [0.08, 2.87, 47.02], [-5.05, 6.85, 44.64], [-0.65, 1.59, 44.58], [-3.35, 9.52, 44.62], [2.01, 5.55, 42.37], [-4.19, 8.19, 42.37], [0.19, 2.92, 42.37], [-5.05, 6.86, 40.12], [-0.65, 1.59, 40.12], [-3.35, 9.51, 40.12], [2.01, 5.55, 37.87], [-4.19, 8.19, 37.87], [0.19, 2.92, 37.87], [-5.05, 6.86, 35.62], [-0.65, 1.59, 35.62], [-3.35, 9.51, 35.62], [2.01, 5.55, 33.37], [-4.19, 8.19, 33.37], [0.19, 2.92, 33.37], [-5.07, 6.85, 31.12], [-0.66, 1.6, 31.13], [-3.35, 9.52, 31.14], [2.0, 5.53, 28.89], [-4.21, 8.14, 28.96], [0.19, 2.95, 28.88], [-5.1, 6.83, 26.63], [-0.7, 1.55, 26.81], [-3.38, 9.46, 26.66], [-1.58, 8.16, 46.74], [-0.74, 5.51, 46.75], [-3.46, 5.5, 47.02], [-1.52, 4.21, 44.64], [-4.19, 4.23, 44.58], [0.18, 6.88, 44.62], [-1.52, 8.18, 42.37], [-0.65, 5.55, 42.37], [-3.35, 5.55, 42.37], [-1.52, 4.23, 40.12], [-4.19, 4.23, 40.12], [0.19, 6.87, 40.12], [-1.52, 8.18, 37.87], [-0.65, 5.55, 37.87], [-3.35, 5.55, 37.87], [-1.52, 4.23, 35.62], [-4.19, 4.23, 35.62], [0.19, 6.87, 35.62], [-1.52, 8.18, 33.37], [-0.65, 5.55, 33.37], [-3.35, 5.55, 33.37], [-1.53, 4.22, 31.12], [-4.19, 4.24, 31.12], [0.18, 6.88, 31.13], [-1.54, 8.17, 28.86], [-0.68, 5.53, 28.92], [-3.33, 5.57, 28.86], [-1.55, 4.19, 26.58], [-4.19, 4.25, 26.71], [0.14, 6.87, 26.66]], "largest_force_eV_per_A": 0.14}, "notes_on_the_results": {"warnings": ["The joined cell has next to no gap in r²SCAN, so the offsets depend on how the states there are filled."]}, "run_times": ["structure search with the learned potential PET-MAD and D3 (144 atoms): 366 s on 16 vCPUs (AMD EPYC).", "r²SCAN+rVV10 potentials and edges of a bulk crystal in our DFT code, 2 runs (3 to 4 atoms): 4 to 10 s each on 16 vCPUs (AMD EPYC, Intel Xeon).", "HSE06 band edges of a bulk crystal in our DFT code, 2 runs (3 to 4 atoms): 6 to 9 s each on 16 vCPUs (AMD EPYC).", "r²SCAN+rVV10 relaxation of a slab in our DFT code, 3 runs (60 to 144 atoms): 90 to 1,735 s each on 16 vCPUs (Intel Xeon).", "r²SCAN+rVV10 single point of a slab in our DFT code, 3 runs (60 to 144 atoms): 81 to 236 s each on 16 vCPUs (AMD EPYC, Intel Xeon)."]}